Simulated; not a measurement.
{"title": "Ordered monolayers of R–SH (R = 12,12,12-trifluorododecyl) on bare Ir(111)", "method": "Plane-wave PAW DFT in VASP 6.6.1, at 0 K with no vibrations. rev-vdW-DF2 relaxed the structures, and r²SCAN+rVV10, optB88-vdW and BEEF-vdW are single points on those. The three vdW-DFs use VASP's recommended PAW datasets at 500 eV, and r²SCAN+rVV10 harder ones at 600 eV. The single points have real-space projectors, a dipole correction and on a metal a finer mesh of k-points than the relaxations. Smearing is Gaussian, of 0.15 eV on a metal and otherwise 0.03, and energies are extrapolated to none. At each density, rigid molecules with extended chains were packed from random starts, the learned potential PET-MAD-S with D3 relaxed and varied the best of those, and DFT relaxed the lowest few. The free molecule is the lowest of up to four conformers, with its chain extended.", "known_errors": "This kind of calculation missed our marks against measured monolayers, each of which was compared at its measured density, or else at the one with the lowest energy per molecule. For 33 layers the change of work function was off by 0.5 to 0.6 eV (69 to 87%, by the functional), mostly too negative, which is about as poor as guessing one value. Only 8 of those were measured from a clean face, and there rev-vdW-DF2 was off by 0.4 eV (56%). The tilts of 22 were off by 23° (109%), mostly too large. The thicknesses of 13 were off by 18%, and the densities of 18 by 19%, both mostly too small. The energies are unchecked. A second, harder search of 55 random layers found a packing over 0.1 eV lower for 3 of them, by up to 0.3 eV (16%). It moved their changes of work function, which depend strongly on the packing, by about 0.14 eV (12%) on average, and by up to 1.6 eV. Finer k-points moved 16 layers' energies by at most 0.02 eV (0.3% on average). The layer is a perfect crystal with at most three molecules in its cell, on a flat face. So small a cell can space the heads unevenly, which overstates a layer's crowding. A real layer has disordered chains, domains and pinholes, and may rebuild the face, as thiolates do on Cu, Ag and Au by binding adatoms. The search started from the stated form of the head, with acidic protons free to move, so another form may be lower. No barrier to forming the layer, or to its falling apart, was calculated. The energies leave out the entropy that a gas loses on binding, and any solvent, so they don't by themselves say which density forms. ", "face": {"name": "bare Ir(111)", "made": "The slab was cut from the bulk crystal, with 4 atomic layers. The lowest 2 are held at the bulk's places. It keeps the lattice constants of r²SCAN+rVV10, and was relaxed again in each layer's own cell."}, "molecule": {"formula": "C₁₂H₂₃F₃S", "smiles": "SCCCCCCCCCCCC(F)(F)F", "R": "12,12,12-trifluorododecyl"}, "equation": "R–SH → RS* + ½ H₂", "notation": "* marks what is on the face, and a negative energy is downhill from the clean face and the gas. A tilt is from the face's normal, and the thickness runs from the clean face's highest atom to each molecule's highest, both other than H, and is averaged over the cell's molecules. The change of work function is that of the vacuum level over the face, against that under the slab.", "layers": [{"molecules_per_nm²": 4.49, "area_per_molecule_Å²": 22.3, "molecules_in_the_cell": 2, "k_points": "5×9", "energy_of_the_equation_per_molecule_eV": {"rev-vdW-DF2": -2.71, "r²SCAN+rVV10": -2.91, "optB88-vdW": -3.06, "BEEF-vdW": -2.09}, "energy_per_area_in_rev-vdW-DF2_eV_per_nm²": -12.2, "change_of_work_function_eV": {"rev-vdW-DF2": -0.29, "r²SCAN+rVV10": -0.26, "optB88-vdW": -0.23, "BEEF-vdW": -0.11}, "work_function_of_the_clean_slab_eV": {"rev-vdW-DF2": 5.78, "r²SCAN+rVV10": 5.64, "optB88-vdW": 5.77, "BEEF-vdW": 5.72}, "tilt_of_each_tail_degrees": [38, 38], "thickness_Å": 14.9, "gauche_bonds_within_the_cell's_tails": 0, "each_molecule's_bonds_to_the_face_Å": ["S–Ir 2.34, S–Ir 2.38, S–Ir 2.94", "S–Ir 2.34, S–Ir 2.35"], "packings_relaxed_with_the_potential": 80, "DFT's_other_packings_above_it_eV_per_molecule": [0.06, 0.06]}, {"molecules_per_nm²": 3.93, "area_per_molecule_Å²": 25.5, "molecules_in_the_cell": 1, "k_points": "9×9", "energy_of_the_equation_per_molecule_eV": {"rev-vdW-DF2": -2.82, "r²SCAN+rVV10": -3.01, "optB88-vdW": -3.18, "BEEF-vdW": -2.22}, "energy_per_area_in_rev-vdW-DF2_eV_per_nm²": -11.1, "change_of_work_function_eV": {"rev-vdW-DF2": -0.84, "r²SCAN+rVV10": -0.82, "optB88-vdW": -0.79, "BEEF-vdW": -0.68}, "work_function_of_the_clean_slab_eV": {"rev-vdW-DF2": 5.78, "r²SCAN+rVV10": 5.63, "optB88-vdW": 5.76, "BEEF-vdW": 5.72}, "tilt_of_each_tail_degrees": [46], "thickness_Å": 13.8, "gauche_bonds_within_the_cell's_tails": 0, "each_molecule's_bonds_to_the_face_Å": ["S–Ir 2.34, S–Ir 2.35"], "packings_relaxed_with_the_potential": 60, "DFT's_other_packings_above_it_eV_per_molecule": [0.05, 0.06]}, {"molecules_per_nm²": 3.14, "area_per_molecule_Å²": 31.8, "molecules_in_the_cell": 1, "k_points": "6×9", "energy_of_the_equation_per_molecule_eV": {"rev-vdW-DF2": -2.82, "r²SCAN+rVV10": -3.03, "optB88-vdW": -3.14, "BEEF-vdW": -2.19}, "energy_per_area_in_rev-vdW-DF2_eV_per_nm²": -8.9, "change_of_work_function_eV": {"rev-vdW-DF2": -0.67, "r²SCAN+rVV10": -0.64, "optB88-vdW": -0.64, "BEEF-vdW": -0.53}, "work_function_of_the_clean_slab_eV": {"rev-vdW-DF2": 5.79, "r²SCAN+rVV10": 5.64, "optB88-vdW": 5.78, "BEEF-vdW": 5.72}, "tilt_of_each_tail_degrees": [56], "thickness_Å": 11.6, "gauche_bonds_within_the_cell's_tails": 0, "each_molecule's_bonds_to_the_face_Å": ["S–Ir 2.35, S–Ir 2.36"], "packings_relaxed_with_the_potential": 60, "DFT's_other_packings_above_it_eV_per_molecule": [0.01, 0.15]}], "between_the_densities": {"molecules_per_nm²_with_the_lowest_energy_per_molecule": {"rev-vdW-DF2": 3.14, "r²SCAN+rVV10": 3.14, "optB88-vdW": 3.93, "BEEF-vdW": 3.93}, "one_density_is_within_0.05_eV_of_the_lowest_in_every_method": true, "energy_of_each_added_molecule_eV": {"from 3.14 to 3.93 per nm²": {"rev-vdW-DF2": -2.8, "r²SCAN+rVV10": -2.9, "optB88-vdW": -3.3, "BEEF-vdW": -2.4}, "from 3.93 to 4.49 per nm²": {"rev-vdW-DF2": -1.9, "r²SCAN+rVV10": -2.2, "optB88-vdW": -2.3, "BEEF-vdW": -1.2}}, "note": "An added molecule's energy is a small difference between two layers, which magnifies their errors several times."}, "structure_of_one_layer": {"molecules_per_nm²": 4.49, "cell_Å": [[-9.488, -2.348, 0.0], [0.0, -4.695, 0.0], [0.0, 0.0, 42.0]], "atoms_Å": ["Ir -2.71 -3.13 1.00 held", "Ir -1.36 -3.91 3.21 held", "Ir 0.00 -4.69 5.41", "Ir -8.16 -3.12 7.71", "Ir 0.00 -3.13 1.00 held", "Ir -8.13 -6.26 3.21 held", "Ir -6.78 -2.35 5.42", "Ir -5.42 -3.18 7.58", "Ir -1.36 -0.78 1.00 held", "Ir 0.00 -1.57 3.21 held", "Ir -8.12 -4.68 5.45", "Ir -6.77 -5.48 7.71", "Ir -6.78 -5.48 1.00 held", "Ir -5.42 -1.57 3.21 held", "Ir -4.07 -2.35 5.42", "Ir -2.70 -3.13 7.70", "Ir -8.13 -3.13 1.00 held", "Ir -6.78 -3.91 3.21 held", "Ir -5.42 -4.71 5.45", "Ir -4.09 -5.50 7.73", "Ir -5.42 -3.13 1.00 held", "Ir -4.07 -3.91 3.21 held", "Ir -2.72 -4.68 5.44", "Ir -1.33 -0.75 7.59", "Ir -4.07 -5.48 1.00 held", "Ir -2.71 -1.57 3.21 held", "Ir -1.36 -2.34 5.41", "Ir -0.04 -3.10 7.57", "S -3.13 -1.86 9.63", "C -4.26 -2.86 10.70", "C -4.87 -2.05 11.83", "C -5.77 -2.93 12.70", "C -6.53 -2.16 13.78", "C -7.42 -3.05 14.64", "C -8.17 -2.30 15.73", "C -9.06 -3.20 16.59", "C -9.76 -2.45 17.72", "C -10.64 -3.36 18.59", "C -11.25 -2.63 19.78", "C -12.10 -3.54 20.66", "C -12.71 -2.82 21.83", "F -13.51 -3.63 22.58", "F -11.78 -2.28 22.66", "F -13.51 -1.76 21.42", "H -3.61 -3.68 11.08", "H -5.03 -3.33 10.07", "H -5.46 -1.22 11.40", "H -4.08 -1.59 12.45", "H -6.50 -3.45 12.05", "H -5.16 -3.72 13.18", "H -5.80 -1.63 14.43", "H -7.14 -1.37 13.31", "H -6.80 -3.85 15.11", "H -8.14 -3.58 13.99", "H -7.45 -1.77 16.38", "H -8.79 -1.50 15.27", "H -9.81 -3.69 15.95", "H -8.44 -4.02 17.02", "H -9.00 -1.97 18.37", "H -10.37 -1.63 17.31", "H -10.05 -4.22 18.94", "H -11.45 -3.78 17.96", "H -10.44 -2.20 20.40", "H -11.86 -1.78 19.43", "H -12.93 -3.99 20.09", "H -11.50 -4.37 21.07", "S -7.42 -6.69 9.62", "C -8.70 -5.77 10.59", "C -9.53 -6.69 11.47", "C -10.32 -5.89 12.51", "C -11.19 -6.76 13.41", "C -11.88 -5.96 14.52", "C -12.78 -6.81 15.42", "C -13.47 -6.00 16.52", "C -14.38 -6.83 17.42", "C -15.07 -6.00 18.50", "C -15.95 -6.83 19.43", "C -16.58 -5.98 20.53", "C -17.40 -6.78 21.51", "F -18.03 -6.01 22.43", "F -18.39 -7.51 20.87", "F -16.65 -7.70 22.19", "H -9.34 -5.17 9.91", "H -8.10 -5.06 11.19", "H -8.88 -7.42 11.98", "H -10.22 -7.28 10.82", "H -9.60 -5.31 13.13", "H -10.94 -5.14 11.99", "H -11.94 -7.28 12.80", "H -10.57 -7.55 13.87", "H -12.49 -5.15 14.06", "H -11.12 -5.45 15.13", "H -13.54 -7.32 14.81", "H -12.17 -7.61 15.88", "H -12.70 -5.49 17.14", "H -14.06 -5.18 16.05", "H -15.14 -7.34 16.80", "H -13.79 -7.63 17.90", "H -15.67 -5.20 18.03", "H -14.30 -5.48 19.11", "H -16.75 -7.32 18.84", "H -15.35 -7.63 19.89", "H -15.81 -5.46 21.12", "H -17.25 -5.21 20.11"]}, "run_times": ["rev-vdW-DF2 relaxation of a molecule in VASP, with the learned potential PET-MAD-S choosing the steps, 2 runs (39 atoms): 361 to 436 s each on 32 vCPUs (AMD EPYC).", "single points of a molecule in VASP, in rev-vdW-DF2, optB88-vdW, BEEF-vdW (39 atoms): 687 s on 32 vCPUs (AMD EPYC).", "single points of a molecule in VASP, in r²SCAN+rVV10 (39 atoms): 349 s on 32 vCPUs (AMD EPYC).", "rev-vdW-DF2 relaxation of a molecule in VASP, with the learned potential PET-MAD-S choosing the steps (2 atoms): 160 s on 8 vCPUs (AMD EPYC).", "single points of a molecule in VASP, in rev-vdW-DF2, optB88-vdW, BEEF-vdW (2 atoms): 206 s on 8 vCPUs (AMD EPYC).", "single points of a molecule in VASP, in r²SCAN+rVV10 (2 atoms): 183 s on 8 vCPUs (AMD EPYC).", "search over packings with the learned potential PET-MAD-S and D3 (104 atoms): 741 s on 32 vCPUs (AMD EPYC).", "rev-vdW-DF2 relaxation in VASP, with the learned potential PET-MAD-S choosing the steps, 9 runs (54 to 104 atoms): 850 to 4,692 s each on 32 vCPUs (AMD EPYC, Intel Xeon).", "rev-vdW-DF2 relaxation in VASP, with the learned potential PET-MAD-S choosing the steps, 7 runs (16 to 28 atoms): 878 to 2,113 s each on 16 vCPUs (AMD EPYC).", "single points in VASP, in rev-vdW-DF2, optB88-vdW, BEEF-vdW, 4 runs (54 to 104 atoms): 1,857 to 2,691 s each on 32 vCPUs (AMD EPYC, Intel Xeon).", "single points in VASP, in r²SCAN+rVV10, 6 runs (16 to 104 atoms): 2,597 to 9,655 s each on 32 vCPUs (AMD EPYC, Intel Xeon).", "single points in VASP, in rev-vdW-DF2, with spin, 3 runs (54 to 104 atoms): 697 to 1,388 s each on 32 vCPUs (AMD EPYC, Intel Xeon).", "single points in VASP, in rev-vdW-DF2, optB88-vdW, BEEF-vdW, 4 runs (16 to 28 atoms): 1,540 to 3,554 s each on 16 vCPUs (AMD EPYC).", "search over packings with the learned potential PET-MAD-S and D3, 2 runs (54 to 58 atoms): 184 to 279 s each on 16 vCPUs (Intel Xeon)."]}